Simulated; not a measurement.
{"material": "I4/mmm Bi₂O₂Se(101) on P4mm PbTiO₃(100)", "family": "junctions of semiconductors and insulators", "design": {"substrate": "PbTiO3", "film": "Bi2O2Se", "fit": 1}, "method": "One abrupt interface between two stoichiometric slabs in vacuum, at 0 K, with the film strained to the substrate. Indices are on the axes of each space group's standard setting. Each crystal was relaxed beforehand in r²SCAN+rVV10 in VASP. The learned potential PET-MAD ranked its faces and endings, and with D3 chose the arrangement, and but for magnetic metals and some other magnets set the film's thinning and inner displacements and each slab's far face, which DFT holds as they are. r²SCAN+rVV10 in our DFT code (PAW, 480 eV, dipole correction) relaxed up to 6 Å on each side of the interface, and the same atoms of each slab alone, for up to three pairs of endings. The values are those of the pair with the highest work of separation less the cost of its two cuts, which is the potential's. Band edges are those of the unstrained bulk crystals in HSE06, plus any spin–orbit shift, lined up by the atoms' potentials in each slab's middle, and followed to the interface along any field there. The spin–orbit shifts of PbTiO₃ and Bi₂O₂Se are HSE06's own, on that build. They're how far the whole zone's edges move, against the mean potential, when the coupling is turned on.", "check_against_measurements": {"summary": "The valence offsets were compared with published measurements on 103 pairs, whatever face was measured, and the conduction offsets on 40, many of them derived from measured gaps. They were 0.91 and 0.93 eV off (root mean square). Half of the valence offsets were within 0.38 eV, but 19 missed by over 1 eV, and the worst by 3.9 eV. Sorted afterwards, those with a face that is said to be made neutral by a partly filled plane, or with a warning of a field, did no better than predicting no change, and those with a gap of over 6 eV were about 1.2 eV off. The work and the dipole are unchecked. About a fifth of the library was added after this comparison: most of its magnets, ordered alloys and semimetals, every crystal of over 24 atoms, and those with Pr, Nd or a noble gas.", "properties": {"valence offset": {"bar": "missed, with a mean error in a change of 0.92 eV, against a bar of 0.35 and 1.76 for predicting no change", "least_change_taken_as_resolved": "0.95 eV"}, "conduction offset": {"bar": "missed, with a mean error in a change of 0.70 eV, against a bar of 0.35 and 1.42 for predicting no change", "least_change_taken_as_resolved": "0.95 eV"}}}, "known_limit": "Our DFT code often warns that a k-mesh, which is shifted off Γ, lacks the crystal's symmetry. For 107 bulk crystals with that warning, the HSE06 gaps were within 0.1 eV of VASP's. Its effect on the slabs is untested.", "warnings": ["Nothing tests how far the two crystals would react in time, or whether this interface could be grown. Other faces, endings or oxygen contents can give very different values."], "caution": "Some of these results are doubtful; see the notes after them.", "substrate": {"formula": "PbTiO3", "space_group": "P4mm", "lattice_lengths_A": [3.895, 3.895, 4.133], "face": "(100)", "cells_in_the_ending": 1, "outer_planes_before_relaxing": "TiO₂, PbO at 1.9 Å", "on_the_relaxed_bare_face": "each element's outermost atom lies at a depth of 0.0 Å for O, 0.2 Å for Ti and 1.8 Å for Pb", "hse06_gap_eV": 2.84, "r2scan_rvv10_gap_without_spin_orbit_coupling_eV": 2.0, "spin_orbit_coupling_included": true, "bare_ionisation_energy_eV": 6.11, "bare_electron_affinity_eV": 3.27}, "film": {"formula": "Bi2O2Se", "space_group": "I4/mmm", "lattice_lengths_A": [3.884, 3.884, 12.224], "face": "(101)", "cells_in_the_ending": 1, "outer_planes_before_relaxing": "Bi, O at 0.4 Å, Se at 1.3 Å, O at 2.2 Å", "on_the_relaxed_bare_face": "each element's outermost atom lies at a depth of 0.0 Å for Bi, 0.2 Å for O and 1.1 Å for Se", "note": "The lattice lengths are the unstrained crystal's, and the bare levels the strained film's.", "hse06_gap_eV": 0.86, "r2scan_rvv10_gap_without_spin_orbit_coupling_eV": 0.85, "spin_orbit_coupling_included": true, "bare_ionisation_energy_eV": 4.76, "bare_electron_affinity_eV": 3.9}, "fit": "2 cells of Bi₂O₂Se(101) on 3 of PbTiO₃(100), with [010] along [010], in 48.3 Å² and 135 atoms; the film is strained by +0.3% and −3.3% in the plane and +1.4% along its normal", "values": {"valence_offset_eV": 0.78, "conduction_offset_eV": -1.21, "work_of_separation_J_per_m2": 0.93, "shortest_distance_across_A": 1.97, "interface_dipole_eV": -0.57, "alignment": "straddling (type I), with the lower conduction edge in Bi₂O₂Se and the higher valence edge in Bi₂O₂Se"}, "standard_errors": {}, "definitions": {"valence_offset_eV": "The film's valence edge less the substrate's.", "conduction_offset_eV": "The film's conduction edge less the substrate's.", "work_of_separation_J_per_m2": "The energy to part the interface into two relaxed slabs, with the film still strained.", "shortest_distance_across_A": "The shortest distance between an atom of the substrate and one of the film.", "interface_dipole_eV": "How far joining raises the film's levels against the substrate's, from where a common vacuum level puts them."}, "search": ["the learned potential PET-MAD, with D3's dispersion, relaxed 32 placings of 2 pairs of endings, and has a work of separation of 0.96 J/m² for this one", "PbTiO₃ ends, before relaxing and in one cell of its face, in TiO₂, PbO at 1.9 Å", "Bi₂O₂Se ends, before relaxing and in one cell of its face, in Bi, O at 0.4 Å, Se at 1.3 Å, O at 2.2 Å"], "other_endings": ["in the same DFT with PbTiO₃ ending in PbO, TiO₂ at 1.9 Å, which ranks 0.32 J/m² behind: valence offset +0.44 eV, conduction offset −1.54 eV, dipole +0.08 eV and work of separation 0.62 J/m², with a bare ionisation energy of 5.12 eV for PbTiO₃ and Bi–O nearest across (its joined cell's furthest atom, of Pb, moved 0.88 Å)"], "bonding": "shortest distance across 1.97 Å (O–Ti, the film's atom first); contacts within 1.17 times their covalent radii and 0.7 Å of both atoms' shortest: O–Ti 2.1 per nm² at 1.97 Å, Bi–Ti 2.1 per nm² at 2.89 Å, Se–Ti 2.1 per nm² at 3.10 Å", "structure": {"cell_A": [[3.895, 0.0, 0.0], [0.0, 12.399, 0.0], [0.0, 0.0, 53.76]], "symbols": "Pb O Ti O O Pb O Ti O O Pb O Ti O O Pb O Ti O O Pb O Ti O O Pb O Ti O O Pb O Ti O O Pb O Ti O O Pb O Ti O O Pb O Ti O O Pb O Ti O O Pb O Ti O O Pb O Ti O O Pb O Ti O O Pb O Ti O O Bi O Se O Bi Bi O Se O Bi Bi O Se O Bi Bi O Se O Bi Bi O Se O Bi Bi O Se O Bi Bi O Se O Bi Bi O Se O Bi Bi O Se O Bi Bi O Se O Bi Bi O Se O Bi Bi O Se O Bi", "substrate_atoms": 75, "positions_from_the_learned_potential_A": [[0.01, 12.23, 6.55], [1.95, 2.58, 6.54], [1.95, 2.21, 8.38], [1.94, 0.44, 8.4], [3.89, 2.58, 8.41], [0.01, 12.38, 10.41], [1.94, 2.56, 10.39], [1.95, 2.23, 12.32], [1.95, 0.44, 12.32], [0.0, 2.54, 12.32], [0.0, 0.02, 14.27], [1.95, 2.54, 14.27], [1.95, 2.23, 16.22], [1.95, 0.44, 16.22], [0.0, 2.54, 16.22], [0.0, 0.02, 18.16], [1.95, 2.54, 18.16], [1.94, 2.23, 20.13], [1.95, 0.44, 20.14], [0.0, 2.53, 20.11], [0.01, 12.36, 22.23], [1.96, 2.52, 22.13], [1.95, 2.26, 24.01], [1.96, 0.49, 24.06], [0.01, 2.51, 24.11], [0.01, 3.96, 6.55], [1.95, 6.71, 6.54], [1.95, 6.35, 8.38], [1.94, 4.57, 8.4], [3.89, 6.71, 8.41], [0.01, 4.12, 10.41], [1.94, 6.69, 10.39], [1.95, 6.36, 12.32], [1.95, 4.58, 12.32], [0.0, 6.68, 12.32], [0.0, 4.15, 14.27], [1.95, 6.68, 14.27], [1.95, 6.36, 16.22], [1.95, 4.58, 16.22], [0.0, 6.68, 16.22], [0.0, 4.15, 18.16], [1.95, 6.68, 18.16], [1.94, 6.3, 20.03], [1.95, 4.56, 20.08], [3.89, 6.7, 20.06], [3.87, 4.16, 22.31], [1.95, 6.72, 21.93], [1.84, 6.5, 23.71], [1.97, 4.68, 23.96], [0.01, 6.64, 23.9], [0.01, 8.09, 6.55], [1.95, 10.85, 6.54], [1.95, 10.48, 8.38], [1.94, 8.7, 8.4], [3.89, 10.84, 8.41], [0.01, 8.25, 10.41], [1.94, 10.82, 10.39], [1.95, 10.5, 12.32], [1.95, 8.71, 12.32], [0.0, 10.81, 12.32], [0.0, 8.28, 14.27], [1.95, 10.81, 14.27], [1.95, 10.5, 16.22], [1.95, 8.71, 16.22], [0.0, 10.81, 16.22], [0.0, 8.28, 18.16], [1.95, 10.81, 18.16], [1.94, 10.56, 20.14], [1.95, 8.77, 20.11], [0.01, 10.82, 20.14], [3.85, 8.43, 21.92], [1.97, 10.74, 22.13], [1.97, 10.3, 24.12], [1.97, 8.56, 24.04], [0.03, 10.71, 24.04], [0.1, 9.0, 47.22], [2.06, 10.22, 47.06], [0.13, 0.87, 46.15], [0.12, 9.84, 45.24], [2.06, 11.05, 45.05], [0.12, 8.12, 43.58], [2.07, 9.39, 43.32], [0.12, 12.23, 42.39], [0.12, 8.85, 41.46], [2.06, 10.05, 41.11], [2.06, 0.9, 39.92], [2.06, 8.29, 39.57], [0.12, 11.1, 38.64], [0.12, 7.72, 37.71], [2.06, 8.91, 37.36], [2.06, 12.16, 36.17], [0.12, 0.96, 35.81], [0.12, 9.96, 34.88], [2.06, 0.38, 33.95], [2.06, 7.78, 33.6], [2.06, 11.03, 32.41], [0.12, 12.22, 32.06], [0.11, 8.87, 31.18], [2.05, 11.66, 30.16], [0.1, 0.41, 29.9], [2.05, 10.04, 28.11], [0.06, 11.37, 28.02], [0.06, 7.87, 27.48], [1.99, 10.82, 26.02], [0.07, 12.4, 26.03], [2.05, 2.8, 47.22], [0.12, 4.02, 47.06], [2.08, 7.07, 46.15], [2.06, 3.64, 45.24], [0.11, 4.85, 45.05], [2.07, 1.93, 43.58], [0.12, 3.19, 43.32], [2.06, 6.04, 42.39], [2.06, 2.65, 41.46], [0.12, 3.85, 41.11], [0.12, 7.1, 39.92], [0.12, 2.09, 39.57], [2.06, 4.9, 38.64], [2.06, 1.52, 37.71], [0.12, 2.71, 37.36], [0.12, 5.96, 36.17], [2.06, 7.15, 35.81], [2.06, 3.76, 34.88], [0.12, 6.58, 33.95], [0.12, 1.58, 33.6], [0.12, 4.83, 32.41], [2.06, 6.02, 32.06], [2.07, 2.63, 31.14], [0.13, 5.53, 30.26], [2.09, 6.84, 29.99], [0.16, 3.8, 28.74], [2.09, 4.98, 28.49], [2.01, 1.88, 26.99], [0.16, 4.64, 26.71], [2.19, 5.7, 26.48]], "relaxed_positions_A": [[0.01, 12.23, 6.55], [1.95, 2.58, 6.54], [1.95, 2.21, 8.38], [1.94, 0.44, 8.4], [3.89, 2.58, 8.41], [0.01, 12.38, 10.41], [1.94, 2.56, 10.39], [1.95, 2.23, 12.32], [1.95, 0.44, 12.32], [0.0, 2.54, 12.32], [0.0, 0.02, 14.27], [1.95, 2.54, 14.27], [1.95, 2.23, 16.22], [1.95, 0.44, 16.22], [0.0, 2.54, 16.22], [0.0, 0.02, 18.16], [1.95, 2.54, 18.16], [1.94, 2.22, 20.12], [1.95, 0.44, 20.13], [0.0, 2.52, 20.11], [0.0, 12.36, 22.2], [1.96, 2.52, 22.12], [1.94, 2.29, 23.99], [1.96, 0.51, 24.08], [0.01, 2.51, 24.09], [0.01, 3.96, 6.55], [1.95, 6.71, 6.54], [1.95, 6.35, 8.38], [1.94, 4.57, 8.4], [3.89, 6.71, 8.41], [0.01, 4.12, 10.41], [1.94, 6.69, 10.39], [1.95, 6.36, 12.32], [1.95, 4.58, 12.32], [0.0, 6.68, 12.32], [0.0, 4.15, 14.27], [1.95, 6.68, 14.27], [1.95, 6.36, 16.22], [1.95, 4.58, 16.22], [0.0, 6.68, 16.22], [0.0, 4.15, 18.16], [1.95, 6.68, 18.16], [1.94, 6.31, 20.03], [1.95, 4.56, 20.09], [3.89, 6.68, 20.07], [3.86, 4.17, 22.25], [1.94, 6.71, 21.94], [1.83, 6.47, 23.72], [1.96, 4.64, 23.94], [-0.0, 6.61, 23.92], [0.01, 8.09, 6.55], [1.95, 10.85, 6.54], [1.95, 10.48, 8.38], [1.94, 8.7, 8.4], [3.89, 10.84, 8.41], [0.01, 8.25, 10.41], [1.94, 10.82, 10.39], [1.95, 10.5, 12.32], [1.95, 8.71, 12.32], [0.0, 10.81, 12.32], [0.0, 8.28, 14.27], [1.95, 10.81, 14.27], [1.95, 10.5, 16.22], [1.95, 8.71, 16.22], [0.0, 10.81, 16.22], [0.0, 8.28, 18.16], [1.95, 10.81, 18.16], [1.94, 10.54, 20.13], [1.95, 8.76, 20.11], [0.0, 10.82, 20.14], [3.85, 8.41, 21.97], [1.97, 10.74, 22.12], [1.97, 10.3, 24.11], [1.97, 8.56, 24.01], [0.03, 10.71, 24.03], [0.11, 9.04, 47.25], [2.07, 10.27, 47.08], [0.14, 0.92, 46.17], [0.12, 9.88, 45.26], [2.07, 11.09, 45.07], [0.13, 8.17, 43.6], [2.08, 9.43, 43.34], [0.13, 12.28, 42.41], [0.13, 8.9, 41.48], [2.07, 10.1, 41.13], [2.07, 0.95, 39.94], [2.07, 8.34, 39.59], [0.13, 11.14, 38.66], [0.13, 7.76, 37.73], [2.07, 8.96, 37.38], [2.07, 12.21, 36.19], [0.13, 1.0, 35.84], [0.13, 10.01, 34.91], [2.07, 0.43, 33.98], [2.07, 7.82, 33.62], [2.07, 11.07, 32.43], [0.13, 12.26, 32.08], [0.12, 8.9, 31.21], [2.06, 11.71, 30.19], [0.1, 0.46, 29.92], [2.07, 10.12, 28.1], [0.06, 11.4, 28.02], [0.05, 7.91, 27.48], [1.99, 10.84, 26.01], [0.07, 12.43, 26.0], [2.05, 2.84, 47.25], [0.12, 4.07, 47.08], [2.08, 7.12, 46.17], [2.07, 3.69, 45.26], [0.12, 4.89, 45.07], [2.08, 1.97, 43.6], [0.13, 3.23, 43.34], [2.07, 6.08, 42.41], [2.07, 2.7, 41.48], [0.13, 3.9, 41.13], [0.13, 7.15, 39.94], [0.13, 2.14, 39.59], [2.07, 4.94, 38.66], [2.07, 1.56, 37.73], [0.13, 2.76, 37.38], [0.13, 6.01, 36.19], [2.07, 7.2, 35.84], [2.07, 3.81, 34.91], [0.13, 6.62, 33.98], [0.13, 1.62, 33.62], [0.13, 4.87, 32.43], [2.07, 6.06, 32.08], [2.08, 2.66, 31.16], [0.14, 5.58, 30.27], [2.1, 6.88, 30.01], [0.18, 3.85, 28.74], [2.11, 5.03, 28.49], [2.02, 1.87, 27.06], [0.18, 4.67, 26.71], [2.25, 5.76, 26.49]], "largest_force_eV_per_A": 0.041}, "notes_on_the_results": {"warnings": ["The comparison with measurements had no search of the whole zone, and took every spin–orbit shift from r²SCAN, so it doesn't test how the edges of PbTiO₃ and Bi₂O₂Se are found here."]}, "run_times": ["structure search with the learned potential PET-MAD and D3 (135 atoms): 309 s on 16 vCPUs (AMD EPYC).", "r²SCAN+rVV10 potentials and edges of a bulk crystal in our DFT code, 2 runs (5 atoms): 4 to 5 s each on 16 vCPUs (AMD EPYC).", "HSE06 band edges of a bulk crystal in our DFT code, 2 runs (5 atoms): 6 to 10 s each on 16 vCPUs (AMD EPYC).", "r²SCAN+rVV10 relaxation of a slab in our DFT code, 5 runs (60 to 135 atoms): 57 to 695 s each on 16 vCPUs (AMD EPYC, Intel Xeon).", "r²SCAN+rVV10 single point of a slab in our DFT code, 5 runs (60 to 135 atoms): 30 to 158 s each on 16 vCPUs (AMD EPYC).", "HSE06 band edges of PbTiO₃, at listed points and over the zone, in our DFT code (5 atoms): 12 s on 16 vCPUs (AMD EPYC).", "HSE06 band edges of PbTiO₃ over the zone, without and with spin–orbit coupling, each started from r²SCAN, in our DFT code (5 atoms): 39 s on 16 vCPUs (Intel Xeon).", "HSE06 band edges of Bi₂O₂Se, at listed points and over the zone, in our DFT code (5 atoms): 14 s on 16 vCPUs (AMD EPYC).", "HSE06 band edges of Bi₂O₂Se over the zone, without and with spin–orbit coupling, each started from r²SCAN, in our DFT code (5 atoms): 34 s on 16 vCPUs (Intel Xeon)."]}